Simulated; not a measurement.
{"material": "P6₃/mmc Tb(0001) on P3₁21 BiPO₄(10-10)", "family": "metals on semiconductors and insulators", "design": {"substrate": "BiPO4", "film": "Tb", "fit": 1}, "method": "One abrupt interface between two stoichiometric slabs in vacuum, at 0 K, with the film strained to the substrate. Indices are on the axes of each space group's standard setting. Each crystal was relaxed beforehand in r²SCAN+rVV10 in VASP. The learned potential PET-MAD ranked its faces and endings, and with D3 chose the arrangement, and but for magnetic metals and some other magnets set the film's thinning and inner displacements and each slab's far face, which DFT holds as they are. r²SCAN+rVV10 in our DFT code (PAW, 480 eV, dipole correction) relaxed up to 6 Å on each side of the interface, and the same atoms of each slab alone, for up to three pairs of endings. The values are those of the pair with the highest work of separation less the cost of its two cuts, which is the potential's less what the bare slabs gain in DFT. A further search with PET-MAD and D3 then tried BiPO₄(10-10) with further neutral cuts. Its best pair of endings was relaxed in the same way, with its next if that was within 0.5 J/m², unless the potential put them over 1.5 J/m² behind the first search's best. They're ranked against single points of the first search's leading pair on that build, whose relaxed bare film they use where they share it. In that ranking the cuts' costs are from the bare slabs' DFT energies. Any lead of under 0.4 J/m² then counts as a tie, as does one against a further pair that rests on the cost of a slab whose two faces are unlike. Band edges are those of the unstrained bulk crystals in HSE06, plus any spin–orbit shift, lined up by the atoms' potentials in each slab's middle, and followed to the interface along any field there. The spin–orbit shifts of BiPO₄ are HSE06's own, on that build. They're how far the whole zone's edges move, against the mean potential, when the coupling is turned on.", "check_against_measurements": {"summary": "The barriers were compared with published measurements on 249 pairs, whatever face was measured and with a pair's two barriers related by its measured gap, and were 0.45 eV off for electrons and 0.53 for holes (root mean square), with the largest misses on wide gaps. Their differences between two substrates under one metal beat predicting none, though for electrons only narrowly without the gaps of over 5 eV, but those between two metals on one substrate didn't: they were 0.44 eV off against 0.38, though 70% of those measured at 0.2 eV or more had the right sign. The works were compared with those of 62 pairs, mostly from liquid drops on ceramics or glass and then raised by 28% (the median by which the solid metals' calculated surface energies exceed their liquids' measured surface tensions), and were 0.76 J/m² too high on average, most of all on nitrides, SiC and diamond, and their differences were worse than predicting none (1.04 against 0.54 J/m²). The dipole is unchecked. Where two metals' barriers were calculated to differ by 0.65 eV or more, the measured difference was typically a third of that, so a ranking of metals is the calculation's, and may not hold in real contacts. The 25 electron barriers that were calculated at 0.6 eV or less, with 1.5 eV or more for holes, were 0.5 eV too low on average. About a fifth of the library was added after this comparison: most of its magnets, ordered alloys and semimetals, every crystal of over 24 atoms, and those with Pr, Nd or a noble gas. Eleven electron barriers with those metals, seven of them Cr's, were then 0.77 eV off, or 0.43 without Cr on BN, which was 2.2 eV too low. Three more were stopped unfinished.", "properties": {"electron barrier": {"bar": "missed, with an error in a change of substrate of 0.63 eV, against a bar of 0.40 and 1.31 for predicting no change", "least_change_taken_as_resolved": "0.65 eV"}, "hole barrier": {"bar": "missed, with an error in a change of substrate of 0.80 eV, against a bar of 0.40 and 1.71 for predicting no change", "least_change_taken_as_resolved": "0.8 eV"}}, "failed": {"a barrier's change between two metals on one substrate": "an error of 0.44 eV, against a bar of 0.40 and 0.38 for predicting no change", "work of separation": "an error in a change of 1.04 J/m², against a bar of 0.45 and 0.54 for predicting no change"}}, "known_limit": "Against measurements of liquid metals on crystals with a gap, this method's works of separation did worse than predicting no change. They are those of ideal, clean faces, and can be many times the measured ones, above all on diamond, SiC and nitrides. Where our DFT code holds a lanthanide's 4f shell in the core, it uses pslibrary's PAW files with an added f projector. That projector was set by agreement with VASP, so a repeat in VASP isn't wholly independent.", "warnings": ["The 4f electrons of Tb are held in the core, as for a trivalent atom, by pslibrary's PAW files with an added f projector that was set by agreement with VASP.", "Nothing tests how far the two crystals would react in time, or whether this interface could be grown. Other faces, endings or oxygen contents can give very different values."], "caution": "Some of these results are doubtful; see the notes after them.", "substrate": {"formula": "BiPO4", "space_group": "P3_121", "lattice_lengths_A": [6.953, 6.953, 6.444], "face": "(10-10)", "cells_in_the_ending": 1, "outer_planes_before_relaxing": "O, BiO at 0.8 Å, PO at 1.3 Å, O at 2.4 Å (the cut goes through a plane of Bi₂PO₂, and leaves it partly filled, with BiPO)", "on_the_relaxed_bare_face": "each element's outermost atom lies at a depth of 0.0 Å for O, 1.1 Å for P and 1.4 Å for Bi", "hse06_gap_eV": 4.91, "r2scan_rvv10_gap_without_spin_orbit_coupling_eV": 4.89, "spin_orbit_coupling_included": true, "bare_ionisation_energy_eV": 8.94, "bare_electron_affinity_eV": 4.03}, "film": {"formula": "Tb", "space_group": "P6_3/mmc", "lattice_lengths_A": [3.636, 3.636, 5.632], "face": "(0001)", "cells_in_the_ending": 1, "outer_planes_before_relaxing": "Tb, Tb at 2.8 Å", "note": "The lattice lengths are the unstrained crystal's, and the bare levels the strained film's.", "bare_work_function_eV": 3.39}, "fit": "4 cells of Tb(0001) on 1 of BiPO₄(10-10), with [1-100] along [0001], in 44.8 Å² and 74 atoms; the film is strained by +2.3% and −4.4% in the plane and +0.9% along its normal", "values": {"electron_barrier_eV": 1.25, "hole_barrier_eV": 3.65, "work_of_separation_J_per_m2": 3.1, "shortest_distance_across_A": 2.19, "interface_dipole_eV": -1.9}, "standard_errors": {"work_of_separation_J_per_m2": 0.33, "electron_barrier_eV": 0.24, "hole_barrier_eV": 0.24, "interface_dipole_eV": 0.33, "shortest_distance_across_A": 0.07}, "definitions": {"electron_barrier_eV": "The substrate's conduction edge less the Fermi level.", "hole_barrier_eV": "The Fermi level less the substrate's valence edge.", "work_of_separation_J_per_m2": "The energy to part the interface into two relaxed slabs, with the film still strained.", "shortest_distance_across_A": "The shortest distance between an atom of the substrate and one of the film.", "interface_dipole_eV": "How far joining raises the film's levels against the substrate's, from where a common vacuum level puts them.", "standard_errors": "Rough allowances for tied endings, a field in a slab, charge in r²SCAN's bands or a semimetal's gap on the k-mesh. They aren't statistical, and leave out the method's own error."}, "search": ["the learned potential PET-MAD, with D3's dispersion, relaxed 32 placings in its first search and 32 more in its further one, and has a work of separation of 2.95 J/m² for the reported placing", "BiPO₄ ends, before relaxing and in one cell of its face, in O, BiO at 0.8 Å, PO at 1.3 Å, O at 2.4 Å (the cut goes through a plane of Bi₂PO₂, and leaves it partly filled, with BiPO)", "Tb ends, before relaxing and in one cell of its face, in Tb, Tb at 2.8 Å", "the potential has no spin, and was given Y in place of Tb"], "other_endings": ["in the same functional, on the later build, with BiPO₄ ending in O₂, BiP at 0.9 Å, O₂ at 1.8 Å, O at 2.4 Å, which ranks 0.02 J/m² behind: electron barrier 1.06 eV, hole barrier 3.85 eV, dipole −1.55 eV and work of separation 2.77 J/m², with a bare ionisation energy of 8.78 eV for BiPO₄ and Tb–O nearest across (its joined cell's furthest atom, of O, moved 3.69 Å; less sure, for a rearranged joined cell, the start of a reaction or of mixing and a slab that may have changed form)", "in the same functional, on the later build, with BiPO₄ ending in O, O₂ at 0.9 Å, BiP at 1.3 Å, BiO₂ at 1.6 Å, which ranks 0.34 J/m² behind: electron barrier 0.77 eV, hole barrier 4.14 eV, dipole −1.23 eV and work of separation 2.45 J/m², with a bare ionisation energy of 8.75 eV for BiPO₄ and Tb–O nearest across (its joined cell's furthest atom, of O, moved 0.85 Å)"], "bonding": "shortest distance across 2.19 Å (Tb–O, the film's atom first); contacts within 1.17 times their covalent radii and 0.7 Å of both atoms' shortest: Tb–O 20.1 per nm² at 2.19–2.74 Å, Tb–P 2.2 per nm² at 2.87 Å", "structure": {"cell_A": [[6.444, 0.0, 0.0], [0.0, 6.953, 0.0], [0.0, 0.0, 44.8]], "symbols": "O O Bi P O O O O Bi P O O O O O P Bi O O Bi P O O O O O Bi P O O O O O P Bi O O Bi P O O O O O Bi P O O O O P Bi O O Tb Tb Tb Tb Tb Tb Tb Tb Tb Tb Tb Tb Tb Tb Tb Tb Tb Tb Tb Tb", "substrate_atoms": 54, "positions_from_the_learned_potential_A": [[5.16, 0.03, 7.59], [3.15, 1.68, 7.3], [1.47, 1.08, 8.47], [4.29, 1.02, 8.28], [3.35, 0.53, 9.46], [5.23, 2.15, 8.84], [3.21, 4.66, 9.33], [1.25, 2.93, 9.56], [5.24, 3.73, 10.3], [2.28, 3.91, 10.3], [3.27, 3.07, 11.18], [1.35, 4.79, 11.17], [5.62, 1.94, 11.67], [5.33, 4.83, 12.52], [0.82, 0.26, 12.6], [0.0, 1.53, 12.91], [3.22, 1.67, 13.15], [3.27, 6.09, 13.26], [1.03, 2.61, 13.28], [1.07, 5.14, 13.4], [4.3, 5.0, 13.64], [3.45, 3.75, 13.92], [5.42, 1.31, 14.03], [5.14, 5.39, 14.86], [2.99, 1.29, 15.34], [1.12, 6.51, 15.53], [5.37, 0.14, 16.28], [2.15, 0.42, 16.28], [3.18, 6.51, 17.04], [1.31, 1.29, 17.23], [5.6, 5.39, 17.71], [5.32, 1.31, 18.53], [0.84, 3.75, 18.65], [0.0, 5.0, 18.93], [3.22, 5.14, 19.17], [3.27, 2.61, 19.28], [1.03, 6.09, 19.3], [1.07, 1.67, 19.42], [4.3, 1.53, 19.65], [3.47, 0.26, 19.94], [5.42, 4.79, 20.08], [5.14, 1.93, 20.89], [3.01, 4.86, 21.41], [1.13, 3.19, 21.46], [5.4, 3.7, 22.17], [2.17, 3.94, 22.3], [3.24, 3.07, 23.05], [1.37, 4.57, 23.47], [5.98, 1.9, 23.71], [1.44, 0.59, 22.52], [0.84, 1.04, 23.77], [4.07, 6.39, 23.99], [1.64, 1.93, 24.86], [0.56, 6.87, 24.9], [5.95, 1.98, 37.5], [0.66, 0.25, 34.75], [5.97, 2.0, 31.86], [0.59, 0.24, 29.11], [5.81, 1.87, 25.99], [5.95, 5.46, 37.5], [0.66, 3.73, 34.75], [5.97, 5.47, 31.86], [0.74, 3.71, 28.83], [5.9, 5.49, 26.16], [2.73, 3.72, 37.5], [3.88, 1.99, 34.75], [2.75, 3.73, 31.86], [3.9, 2.04, 28.99], [2.65, 3.84, 25.2], [2.73, 0.25, 37.5], [3.88, 5.46, 34.75], [2.75, 0.26, 31.86], [3.86, 5.45, 29.04], [2.49, 0.36, 26.29]], "relaxed_positions_A": [[5.16, 0.03, 7.59], [3.15, 1.68, 7.3], [1.47, 1.08, 8.47], [4.29, 1.02, 8.28], [3.35, 0.53, 9.46], [5.23, 2.15, 8.84], [3.21, 4.66, 9.33], [1.25, 2.93, 9.56], [5.24, 3.73, 10.3], [2.28, 3.91, 10.3], [3.27, 3.07, 11.18], [1.35, 4.79, 11.17], [5.62, 1.94, 11.67], [5.33, 4.83, 12.52], [0.82, 0.26, 12.6], [0.0, 1.53, 12.91], [3.22, 1.67, 13.15], [3.27, 6.09, 13.26], [1.03, 2.61, 13.28], [1.07, 5.14, 13.4], [4.3, 5.0, 13.64], [3.45, 3.75, 13.92], [5.42, 1.31, 14.03], [5.14, 5.39, 14.86], [2.99, 1.29, 15.34], [1.12, 6.51, 15.53], [5.37, 0.14, 16.28], [2.15, 0.42, 16.28], [3.18, 6.51, 17.04], [1.31, 1.29, 17.23], [5.6, 5.39, 17.71], [5.32, 1.31, 18.53], [0.84, 3.75, 18.65], [0.0, 5.0, 18.93], [3.22, 5.14, 19.17], [3.27, 2.61, 19.28], [1.03, 6.09, 19.3], [1.07, 1.67, 19.42], [4.3, 1.53, 19.66], [3.47, 0.26, 19.93], [5.41, 4.78, 20.07], [5.14, 1.93, 20.89], [2.98, 4.87, 21.36], [1.16, 3.13, 21.42], [5.43, 3.7, 22.23], [2.17, 3.92, 22.26], [3.26, 3.11, 23.02], [1.32, 4.56, 23.38], [6.0, 1.94, 23.75], [1.37, 0.52, 22.57], [0.83, 1.02, 23.83], [4.07, 6.4, 23.97], [1.71, 1.92, 24.82], [0.53, 6.91, 24.99], [5.79, 2.17, 37.41], [0.5, 0.43, 34.66], [5.81, 2.18, 31.77], [0.45, 0.41, 29.13], [5.68, 2.01, 26.0], [5.79, 5.64, 37.41], [0.5, 3.91, 34.66], [5.81, 5.65, 31.77], [0.71, 3.84, 28.76], [5.7, 5.65, 26.37], [2.57, 3.9, 37.41], [3.72, 2.17, 34.66], [2.59, 3.91, 31.77], [3.82, 2.21, 28.95], [2.5, 3.93, 25.22], [2.57, 0.43, 37.41], [3.72, 5.65, 34.66], [2.59, 0.44, 31.77], [3.75, 5.58, 29.13], [2.46, 0.42, 26.38]], "largest_force_eV_per_A": 0.077}, "notes_on_the_results": {"warnings": ["BiPO₄'s bare levels, and so the dipole, are those of its partly filled plane, and may be far from a real surface's. So may the line-up, where the crystals hardly bond.", "The joined cell has rearranged, moving an atom of Bi in BiPO₄ by 2.7 Å, and another search could end elsewhere.", "The crystals have begun to react or mix, and the values include that. These atoms have lost at least half of their shortest bonds to their own crystal, and are bonded to the other: 1 Bi of BiPO₄ (from O to Tb).", "Alone, the slab of BiPO₄ has rearranged, moving an atom of Bi by 2.8 Å. Its bare levels are that slab's, and the work is measured against it.", "Another arrangement ties with the reported one, so its values could have come first.", "The comparison with measurements had no search of the whole zone, and took every spin–orbit shift from r²SCAN, so it doesn't test how the edges of BiPO₄ are found here."]}, "run_times": ["structure search with the learned potential PET-MAD and D3 (74 atoms): 287 s on 16 vCPUs (Intel Xeon).", "r²SCAN+rVV10 potentials and edges of a bulk crystal in our DFT code (18 atoms): 7 s on 16 vCPUs (AMD EPYC).", "HSE06 band edges of a bulk crystal in our DFT code (18 atoms): 23 s on 16 vCPUs (AMD EPYC).", "r²SCAN+rVV10 relaxation of a slab in our DFT code, 3 runs (20 to 74 atoms): 37 to 460 s each on 16 vCPUs (Intel Xeon).", "r²SCAN+rVV10 single point of a slab in our DFT code, 3 runs (20 to 74 atoms): 54 to 224 s each on 16 vCPUs (Intel Xeon).", "structure search with the learned potential PET-MAD and D3 (74 atoms): 452 s on 16 vCPUs (AMD EPYC).", "r²SCAN+rVV10 single point of a slab in our DFT code, 6 runs (54 to 74 atoms): 36 to 376 s each on 16 vCPUs (AMD EPYC, Intel Xeon).", "r²SCAN+rVV10 single point of a slab in our DFT code (20 atoms): 103 s on 8 vCPUs (Intel Xeon).", "potentials and band edges of a bulk crystal in our DFT code, in r²SCAN+rVV10 (18 atoms): 7 s on 16 vCPUs (AMD EPYC).", "r²SCAN+rVV10 relaxation of a slab in our DFT code, 2 runs (74 atoms): 313 to 582 s each on 16 vCPUs (Intel Xeon).", "r²SCAN+rVV10 relaxation of a slab in our DFT code, 2 runs (54 atoms): 45 to 50 s each on 8 vCPUs (AMD EPYC).", "energies of bare slabs, with their faces cut and relaxed, in the learned potential PET-MAD with D3, 2 runs (54 atoms): 62 s each on 4 vCPUs (Intel Xeon).", "HSE06 band edges of BiPO₄, at listed points and over the zone, in our DFT code (18 atoms): 28 s on 16 vCPUs (AMD EPYC).", "HSE06 band edges of BiPO₄ over the zone, without and with spin–orbit coupling, each started from r²SCAN, in our DFT code (18 atoms): 442 s on 16 vCPUs (Intel Xeon)."]}